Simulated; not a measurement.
{"material": "R-3m Sb₂Te₂Se(0001) on R-3 MgTiO₃(0001)", "family": "junctions of semiconductors and insulators", "design": {"substrate": "MgTiO3", "film": "Sb2Te2Se", "fit": 1}, "method": "One abrupt interface between two stoichiometric slabs in vacuum, at 0 K, with the film strained to the substrate. Indices are on the axes of each space group's standard setting. Each crystal was relaxed beforehand in r²SCAN+rVV10 in VASP. The learned potential PET-MAD ranked its faces and endings, and with D3 chose the arrangement, and but for magnetic metals and some other magnets set the film's thinning and inner displacements and each slab's far face, which DFT holds as they are. r²SCAN+rVV10 in our DFT code (PAW, 480 eV, dipole correction) relaxed up to 6 Å on each side of the interface, and the same atoms of each slab alone, for up to three pairs of endings. The values are those of the pair with the highest work of separation less the cost of its two cuts, which is the potential's less what the bare slabs gain in DFT. Band edges are those of the unstrained bulk crystals in HSE06, plus any spin–orbit shift, lined up by the atoms' potentials in each slab's middle, and followed to the interface along any field there. The spin–orbit shifts of Sb₂Te₂Se are HSE06's own, on that build. They're how far the whole zone's edges move, against the mean potential, when the coupling is turned on.", "check_against_measurements": {"summary": "The valence offsets were compared with published measurements on 103 pairs, whatever face was measured, and the conduction offsets on 40, many of them derived from measured gaps. They were 0.91 and 0.93 eV off (root mean square). Half of the valence offsets were within 0.38 eV, but 19 missed by over 1 eV, and the worst by 3.9 eV. Sorted afterwards, those with a face that is said to be made neutral by a partly filled plane, or with a warning of a field, did no better than predicting no change, and those with a gap of over 6 eV were about 1.2 eV off. The work and the dipole are unchecked. About a fifth of the library was added after this comparison: most of its magnets, ordered alloys and semimetals, every crystal of over 24 atoms, and those with Pr, Nd or a noble gas.", "properties": {"valence offset": {"bar": "missed, with a mean error in a change of 0.92 eV, against a bar of 0.35 and 1.76 for predicting no change", "least_change_taken_as_resolved": "0.95 eV"}, "conduction offset": {"bar": "missed, with a mean error in a change of 0.70 eV, against a bar of 0.35 and 1.42 for predicting no change", "least_change_taken_as_resolved": "0.95 eV"}}}, "known_limit": "Our DFT code often warns that a k-mesh, which is shifted off Γ, lacks the crystal's symmetry. For 107 bulk crystals with that warning, the HSE06 gaps were within 0.1 eV of VASP's. Its effect on the slabs is untested.", "warnings": ["Nothing tests how far the two crystals would react in time, or whether this interface could be grown. Other faces, endings or oxygen contents can give very different values."], "caution": "Some of these results are doubtful; see the notes after them.", "substrate": {"formula": "MgTiO3", "space_group": "R-3", "lattice_lengths_A": [5.045, 5.045, 13.805], "face": "(0001)", "cells_in_the_ending": 1, "outer_planes_before_relaxing": "Mg, O₃ at 0.9 Å, Ti at 1.7 Å, Ti at 2.3 Å", "on_the_relaxed_bare_face": "each element's outermost atom lies at a depth of 0.0 Å for Mg, 0.3 Å for O and 1.1 Å for Ti", "hse06_gap_eV": 5.26, "r2scan_rvv10_gap_without_spin_orbit_coupling_eV": 4.02, "spin_orbit_coupling_included": false, "bare_ionisation_energy_eV": 6.83, "bare_electron_affinity_eV": 1.58}, "film": {"formula": "Sb2Te2Se", "space_group": "R-3m", "lattice_lengths_A": [4.199, 4.199, 30.421], "face": "(0001)", "cells_in_the_ending": 1, "outer_planes_before_relaxing": "Te, Sb at 1.7 Å", "on_the_relaxed_bare_face": "each element's outermost atom lies at a depth of 0.0 Å for Te, 1.7 Å for Sb and 3.4 Å for Se", "note": "The lattice lengths are the unstrained crystal's, and the bare levels the strained film's.", "hse06_gap_eV": null, "r2scan_rvv10_gap_without_spin_orbit_coupling_eV": 0.17, "spin_orbit_coupling_included": true, "bare_ionisation_energy_eV": null, "bare_electron_affinity_eV": null}, "fit": "4 cells of Sb₂Te₂Se(0001) on 3 of MgTiO₃(0001), with [11-20] along [10-10], in 66.1 Å² and 180 atoms; the film is strained by +4.0% and +4.0% in the plane and −4.8% along its normal", "values": {"valence_offset_eV": null, "conduction_offset_eV": null, "work_of_separation_J_per_m2": 0.38, "shortest_distance_across_A": 3.06, "interface_dipole_eV": -0.25, "alignment": null}, "standard_errors": {}, "definitions": {"valence_offset_eV": "The film's valence edge less the substrate's.", "conduction_offset_eV": "The film's conduction edge less the substrate's.", "work_of_separation_J_per_m2": "The energy to part the interface into two relaxed slabs, with the film still strained.", "shortest_distance_across_A": "The shortest distance between an atom of the substrate and one of the film.", "interface_dipole_eV": "How far joining raises the film's levels against the substrate's, from where a common vacuum level puts them."}, "search": ["the learned potential PET-MAD, with D3's dispersion, relaxed 32 placings, and has a work of separation of 0.49 J/m² for this one", "MgTiO₃ ends, before relaxing and in one cell of its face, in Mg, O₃ at 0.9 Å, Ti at 1.7 Å, Ti at 2.3 Å", "Sb₂Te₂Se ends, before relaxing and in one cell of its face, in Te, Sb at 1.7 Å"], "other_endings": [], "bonding": "shortest distance across 3.06 Å (Te–Mg, the film's atom first); contacts within 1.17 times their covalent radii and 0.7 Å of both atoms' shortest: Te–Mg 4.5 per nm² at 3.06–3.08 Å", "structure": {"cell_A": [[0.0, 8.738, 0.0], [-7.567, -4.369, 0.0], [0.0, 0.0, 60.48]], "symbols": "Mg O O O Ti Ti O O O Mg Mg O O O Ti Ti O O O Mg Mg O O O Ti Ti O O O Mg Mg O O O Ti Ti O O O Mg Mg O O O Ti Ti O O O Mg Mg O O O Ti Ti O O O Mg Mg O O O Ti Ti O O O Mg Mg O O O Ti Ti O O O Mg Mg O O O Ti Ti O O O Mg Mg O O O Ti Ti O O O Mg Mg O O O Ti Ti O O O Mg Mg O O O Ti Ti O O O Mg Te Sb Se Sb Te Te Sb Se Sb Te Te Sb Se Sb Te Te Sb Se Sb Te Te Sb Se Sb Te Te Sb Se Sb Te Te Sb Se Sb Te Te Sb Se Sb Te Te Sb Se Sb Te Te Sb Se Sb Te Te Sb Se Sb Te Te Sb Se Sb Te", "substrate_atoms": 120, "positions_from_the_learned_potential_A": [[-5.05, -0.0, 7.4], [-3.41, 2.73, 7.74], [-0.98, 1.59, 7.73], [-3.18, 0.05, 7.73], [-5.05, 2.91, 8.56], [-2.53, 1.46, 9.07], [-4.2, 1.59, 9.93], [-6.61, 2.84, 9.93], [-4.32, 4.31, 9.93], [-2.52, 4.37, 10.88], [-5.04, 2.91, 11.42], [-0.84, 1.29, 12.35], [-3.51, 0.08, 12.35], [-3.22, 2.99, 12.35], [-2.52, 1.46, 13.15], [-2.52, 4.37, 13.76], [-1.68, 0.17, 14.57], [-4.06, 1.37, 14.57], [-1.83, 2.83, 14.57], [-5.04, 2.91, 15.46], [-2.52, 1.46, 16.05], [-5.89, 4.2, 16.95], [-3.51, 3.0, 16.95], [-5.74, 1.54, 16.95], [-5.04, 0.0, 17.75], [-5.04, 2.91, 18.37], [-6.73, 3.08, 19.17], [-4.06, 4.28, 19.17], [-4.35, 1.37, 19.17], [-2.52, 1.46, 20.1], [-5.05, 0.0, 20.66], [-3.39, 2.76, 21.58], [-0.96, 1.55, 21.57], [-3.22, 0.07, 21.55], [-5.05, 2.92, 22.48], [-2.54, 1.45, 22.94], [-4.17, 1.6, 23.79], [-6.62, 2.81, 23.78], [-4.34, 4.32, 23.78], [-2.49, 4.36, 24.29], [-0.0, -0.0, 7.4], [-5.94, -1.64, 7.74], [-3.5, 5.96, 7.73], [-5.71, 4.42, 7.73], [-0.0, 2.91, 8.56], [-5.05, -2.91, 9.07], [-6.72, -2.78, 9.93], [-1.57, 2.84, 9.93], [-6.85, -0.06, 9.93], [-5.05, 0.0, 10.88], [-0.0, 2.91, 11.42], [-3.36, 5.66, 12.35], [-6.03, 4.45, 12.35], [-5.74, -1.37, 12.35], [-5.04, 5.82, 13.15], [-5.04, -0.0, 13.76], [-4.2, 4.53, 14.57], [-6.58, -3.0, 14.57], [-4.35, -1.54, 14.57], [-0.0, 2.91, 15.46], [-5.04, 5.82, 16.05], [-0.84, 4.2, 16.95], [-6.03, -1.37, 16.95], [-0.7, 1.54, 16.95], [-7.57, 4.37, 17.75], [-0.0, 2.91, 18.37], [-1.68, 3.08, 19.17], [-6.58, -0.08, 19.17], [-6.87, -2.99, 19.17], [-5.04, -2.91, 20.1], [-7.56, -4.36, 20.66], [-5.91, -1.61, 21.57], [-3.49, 5.91, 21.55], [-5.74, 4.42, 21.58], [-0.0, 2.91, 22.47], [-5.03, 5.82, 22.94], [-6.66, -2.74, 23.78], [-1.56, 2.77, 23.79], [-6.91, -0.03, 23.79], [-5.06, -0.02, 24.29], [-2.53, 4.37, 7.4], [-0.89, 7.1, 7.74], [-6.02, 1.59, 7.73], [-0.66, 4.42, 7.73], [-2.53, -1.46, 8.56], [-0.0, 5.82, 9.07], [-1.67, 5.96, 9.93], [-4.09, -1.53, 9.93], [-1.8, -0.06, 9.93], [-0.0, 0.0, 10.88], [-2.52, -1.46, 11.42], [-5.89, 1.29, 12.35], [-0.98, 4.45, 12.35], [-0.7, 7.36, 12.35], [-7.57, 1.46, 13.15], [-0.0, 8.74, 13.76], [-6.73, 0.17, 14.57], [-1.54, 5.74, 14.57], [-6.87, 2.83, 14.57], [-2.52, 7.28, 15.46], [-7.57, 1.46, 16.05], [-3.36, -0.17, 16.95], [-0.98, 7.37, 16.95], [-3.22, 5.91, 16.95], [-2.52, 4.37, 17.75], [-2.52, 7.28, 18.37], [-4.2, -1.29, 19.17], [-1.54, -0.08, 19.17], [-1.83, 5.74, 19.17], [-0.0, 5.83, 20.1], [-2.52, 4.37, 20.66], [-0.85, 7.13, 21.55], [-6.01, 1.55, 21.58], [-0.7, 4.42, 21.57], [-2.52, 7.28, 22.43], [-7.57, 1.47, 22.94], [-1.65, 5.99, 23.73], [-4.08, -1.57, 23.73], [-1.84, -0.06, 23.73], [-0.01, 0.03, 24.29], [-6.31, 0.76, 53.08], [-0.01, 2.95, 51.43], [-1.25, 5.13, 49.71], [-6.3, 0.76, 48.0], [-7.56, -1.42, 46.34], [-1.27, 5.13, 43.39], [-2.53, 2.94, 41.73], [-7.57, -1.42, 40.04], [-1.26, 5.13, 38.34], [-2.52, 2.95, 36.69], [-0.0, 2.94, 33.73], [-1.27, 5.13, 32.08], [-2.57, 3.04, 30.34], [-7.56, -1.42, 28.57], [-1.3, 5.05, 27.0], [-6.31, -3.61, 53.08], [-0.01, 7.31, 51.43], [-1.25, 0.76, 49.71], [-6.3, -3.61, 48.0], [-7.56, 2.95, 46.34], [-1.27, 0.76, 43.39], [-2.53, -1.42, 41.73], [-7.57, 2.95, 40.04], [-1.26, 0.76, 38.34], [-2.52, -1.42, 36.69], [-0.0, 7.31, 33.73], [-1.27, 0.76, 32.08], [-2.51, -1.42, 30.37], [-7.51, 3.1, 28.67], [-1.17, 0.78, 27.0], [-2.52, 2.94, 53.08], [-3.79, 0.76, 51.43], [-5.04, 2.95, 49.71], [-2.52, 2.94, 48.0], [-3.78, 0.76, 46.34], [-5.05, 2.94, 43.39], [-6.31, 0.76, 41.73], [-3.78, 0.76, 40.04], [-5.04, 2.94, 38.34], [-6.3, 0.76, 36.69], [-3.79, 0.76, 33.73], [-5.05, 2.94, 32.08], [-6.2, 0.77, 30.34], [-3.94, 0.75, 28.67], [-5.03, 2.95, 26.95], [-2.52, -1.43, 53.08], [-3.79, 5.13, 51.43], [-5.04, -1.42, 49.71], [-2.52, -1.42, 48.0], [-3.78, 5.13, 46.34], [-5.05, -1.42, 43.39], [-6.31, -3.61, 41.73], [-3.78, 5.13, 40.04], [-5.04, -1.42, 38.34], [-6.3, -3.61, 36.69], [-3.79, 5.13, 33.73], [-5.05, -1.42, 32.08], [-6.36, 5.04, 30.34], [-3.68, 5.0, 28.67], [-5.09, -1.35, 27.0]], "relaxed_positions_A": [[-5.05, -0.0, 7.4], [-3.41, 2.73, 7.74], [-0.98, 1.59, 7.73], [-3.18, 0.05, 7.73], [-5.05, 2.91, 8.56], [-2.53, 1.46, 9.07], [-4.2, 1.59, 9.93], [-6.61, 2.84, 9.93], [-4.32, 4.31, 9.93], [-2.52, 4.37, 10.88], [-5.04, 2.91, 11.42], [-0.84, 1.29, 12.35], [-3.51, 0.08, 12.35], [-3.22, 2.99, 12.35], [-2.52, 1.46, 13.15], [-2.52, 4.37, 13.76], [-1.68, 0.17, 14.57], [-4.06, 1.37, 14.57], [-1.83, 2.83, 14.57], [-5.04, 2.91, 15.46], [-2.52, 1.46, 16.05], [-5.89, 4.2, 16.95], [-3.51, 3.0, 16.95], [-5.74, 1.54, 16.95], [-5.04, 0.0, 17.75], [-5.04, 2.91, 18.37], [-6.73, 3.08, 19.17], [-4.06, 4.28, 19.17], [-4.35, 1.37, 19.17], [-2.52, 1.45, 20.08], [-5.05, 0.0, 20.64], [-3.38, 2.77, 21.59], [-0.96, 1.54, 21.59], [-3.23, 0.07, 21.57], [-5.05, 2.91, 22.48], [-2.53, 1.45, 22.95], [-4.16, 1.62, 23.8], [-6.61, 2.79, 23.8], [-4.36, 4.33, 23.8], [-2.5, 4.36, 24.17], [-0.0, -0.0, 7.4], [-5.94, -1.64, 7.74], [-3.5, 5.96, 7.73], [-5.71, 4.42, 7.73], [-0.0, 2.91, 8.56], [-5.05, -2.91, 9.07], [-6.72, -2.78, 9.93], [-1.57, 2.84, 9.93], [-6.85, -0.06, 9.93], [-5.05, 0.0, 10.88], [-0.0, 2.91, 11.42], [-3.36, 5.66, 12.35], [-6.03, 4.45, 12.35], [-5.74, -1.37, 12.35], [-5.04, 5.82, 13.15], [-5.04, 0.0, 13.76], [-4.2, 4.53, 14.57], [-6.58, -3.0, 14.57], [-4.35, -1.54, 14.57], [0.0, 2.91, 15.46], [-5.04, 5.82, 16.05], [-0.84, 4.2, 16.95], [-6.03, -1.37, 16.95], [-0.7, 1.54, 16.95], [-7.57, 4.37, 17.75], [0.0, 2.91, 18.37], [-1.68, 3.08, 19.17], [-6.58, -0.08, 19.17], [-6.87, -2.99, 19.17], [-5.04, -2.91, 20.08], [-7.56, -4.37, 20.64], [-5.9, -1.6, 21.59], [-3.49, 5.9, 21.57], [-5.76, 4.43, 21.59], [-0.0, 2.91, 22.47], [-5.04, 5.82, 22.95], [-6.66, -2.73, 23.8], [-1.55, 2.76, 23.8], [-6.92, -0.03, 23.8], [-5.06, -0.01, 24.17], [-2.53, 4.37, 7.4], [-0.89, 7.1, 7.74], [-6.02, 1.59, 7.73], [-0.66, 4.42, 7.73], [-2.53, -1.46, 8.56], [-0.0, 5.82, 9.07], [-1.67, 5.96, 9.93], [-4.09, -1.53, 9.93], [-1.8, -0.06, 9.93], [-0.0, 0.0, 10.88], [-2.52, -1.46, 11.42], [-5.89, 1.29, 12.35], [-0.98, 4.45, 12.35], [-0.7, 7.36, 12.35], [-7.57, 1.46, 13.15], [0.0, 8.74, 13.76], [-6.73, 0.17, 14.57], [-1.54, 5.74, 14.57], [-6.87, 2.83, 14.57], [-2.52, 7.28, 15.46], [-7.57, 1.46, 16.05], [-3.36, -0.17, 16.95], [-0.98, 7.37, 16.95], [-3.22, 5.91, 16.95], [-2.52, 4.37, 17.75], [-2.52, 7.28, 18.37], [-4.2, -1.29, 19.17], [-1.54, -0.08, 19.17], [-1.83, 5.74, 19.17], [-0.0, 5.83, 20.08], [-2.52, 4.37, 20.64], [-0.85, 7.14, 21.57], [-6.0, 1.54, 21.59], [-0.71, 4.43, 21.59], [-2.52, 7.28, 22.44], [-7.57, 1.46, 22.95], [-1.64, 6.0, 23.76], [-4.07, -1.58, 23.76], [-1.86, -0.06, 23.76], [-0.0, 0.02, 24.17], [-6.3, 0.76, 53.02], [-0.0, 2.95, 51.37], [-1.25, 5.14, 49.65], [-6.3, 0.77, 47.94], [-7.56, -1.42, 46.28], [-1.26, 5.13, 43.33], [-2.52, 2.95, 41.67], [-7.56, -1.42, 39.98], [-1.25, 5.13, 38.28], [-2.51, 2.95, 36.63], [0.0, 2.95, 33.67], [-1.26, 5.14, 32.02], [-2.58, 3.02, 30.3], [-7.58, -1.42, 28.48], [-1.29, 5.05, 26.9], [-6.3, -3.6, 53.02], [-0.0, 7.32, 51.37], [-1.25, 0.77, 49.65], [-6.3, -3.6, 47.94], [-7.56, 2.95, 46.28], [-1.26, 0.77, 43.33], [-2.52, -1.42, 41.67], [-7.56, 2.95, 39.98], [-1.25, 0.77, 38.28], [-2.51, -1.42, 36.63], [0.0, 7.32, 33.67], [-1.26, 0.77, 32.02], [-2.54, -1.42, 30.33], [-7.49, 3.11, 28.61], [-1.19, 0.77, 26.91], [-2.52, 2.95, 53.02], [-3.79, 0.77, 51.37], [-5.03, 2.95, 49.65], [-2.52, 2.95, 47.94], [-3.78, 0.77, 46.28], [-5.04, 2.95, 43.33], [-6.31, 0.77, 41.67], [-3.78, 0.77, 39.98], [-5.04, 2.95, 38.28], [-6.3, 0.77, 36.63], [-3.78, 0.77, 33.67], [-5.05, 2.95, 32.02], [-6.21, 0.76, 30.3], [-3.95, 0.73, 28.61], [-5.06, 2.94, 26.87], [-2.52, -1.42, 53.02], [-3.79, 5.14, 51.37], [-5.03, -1.42, 49.65], [-2.52, -1.42, 47.94], [-3.78, 5.14, 46.28], [-5.04, -1.42, 43.33], [-6.31, -3.6, 41.67], [-3.78, 5.14, 39.98], [-5.04, -1.42, 38.28], [-6.3, -3.6, 36.63], [-3.78, 5.13, 33.67], [-5.05, -1.42, 32.02], [-6.35, 5.03, 30.3], [-3.68, 4.99, 28.61], [-5.1, -1.38, 26.92]], "largest_force_eV_per_A": 0.028}, "notes_on_the_results": {"warnings": ["Over the whole zone, and with spin–orbit coupling, HSE06 leaves Sb₂Te₂Se next to no gap, so it has no band edges to line up."], "why_null": "Values of hse06_gap_eV, bare_ionisation_energy_eV, bare_electron_affinity_eV, valence_offset_eV, conduction_offset_eV and alignment that aren't known to be sound are left out."}, "run_times": ["structure search with the learned potential PET-MAD and D3 (180 atoms): 252 s on 16 vCPUs (Intel Xeon).", "r²SCAN+rVV10 potentials and edges of a bulk crystal in our DFT code, 2 runs (5 to 10 atoms): 5 to 9 s each on 16 vCPUs (AMD EPYC).", "HSE06 band edges of a bulk crystal in our DFT code, 2 runs (5 to 10 atoms): 7 to 10 s each on 16 vCPUs (AMD EPYC).", "r²SCAN+rVV10 relaxation of a slab in our DFT code, 3 runs (60 to 180 atoms): 52 to 863 s each on 16 vCPUs (AMD EPYC).", "r²SCAN+rVV10 single point of a slab in our DFT code, 3 runs (60 to 180 atoms): 85 to 654 s each on 16 vCPUs (AMD EPYC, Intel Xeon).", "HSE06 band edges of MgTiO₃, at listed points and over the zone, in our DFT code (10 atoms): 13 s on 16 vCPUs (AMD EPYC).", "HSE06 band edges of Sb₂Te₂Se, at listed points and over the zone, in our DFT code (5 atoms): 17 s on 16 vCPUs (AMD EPYC).", "HSE06 band edges of Sb₂Te₂Se over the zone, without and with spin–orbit coupling, each started from r²SCAN, in our DFT code (5 atoms): 66 s on 16 vCPUs (Intel Xeon)."]}